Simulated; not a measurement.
{"material": "Pnma MgB₄(100) on R-3m GeSb₂Te₄(0001)", "family": "junctions of semiconductors and insulators", "design": {"substrate": "GeSb2Te4", "film": "MgB4", "fit": 1}, "method": "One abrupt interface between two stoichiometric slabs in vacuum, at 0 K, with the film strained to the substrate. Indices are on the axes of each space group's standard setting. Each crystal was relaxed beforehand in r²SCAN+rVV10 in VASP. The learned potential PET-MAD ranked its faces and endings, and with D3 chose the arrangement, and but for magnetic metals and some other magnets set the film's thinning and inner displacements and each slab's far face, which DFT holds as they are. r²SCAN+rVV10 in our DFT code (PAW, 480 eV, dipole correction) relaxed up to 6 Å on each side of the interface, and the same atoms of each slab alone, for up to three pairs of endings. The values are those of the pair with the highest work of separation less the cost of its two cuts, which is the potential's less what the bare slabs gain in DFT. Band edges are those of the unstrained bulk crystals in HSE06, plus any spin–orbit shift, lined up by the atoms' potentials in each slab's middle, and followed to the interface along any field there. The spin–orbit shifts of GeSb₂Te₄ are HSE06's own, on that build. They're how far the whole zone's edges move, against the mean potential, when the coupling is turned on. A bare slab's levels follow its field only until a band edge reaches the Fermi level, but the dipole follows it all the way, as the joined cell's levels do.", "check_against_measurements": {"summary": "The valence offsets were compared with published measurements on 103 pairs, whatever face was measured, and the conduction offsets on 40, many of them derived from measured gaps. They were 0.91 and 0.93 eV off (root mean square). Half of the valence offsets were within 0.38 eV, but 19 missed by over 1 eV, and the worst by 3.9 eV. Sorted afterwards, those with a face that is said to be made neutral by a partly filled plane, or with a warning of a field, did no better than predicting no change, and those with a gap of over 6 eV were about 1.2 eV off. The work and the dipole are unchecked. About a fifth of the library was added after this comparison: most of its magnets, ordered alloys and semimetals, every crystal of over 24 atoms, and those with Pr, Nd or a noble gas.", "properties": {"valence offset": {"bar": "missed, with a mean error in a change of 0.92 eV, against a bar of 0.35 and 1.76 for predicting no change", "least_change_taken_as_resolved": "0.95 eV"}, "conduction offset": {"bar": "missed, with a mean error in a change of 0.70 eV, against a bar of 0.35 and 1.42 for predicting no change", "least_change_taken_as_resolved": "0.95 eV"}}}, "known_limit": "Our DFT code often warns that a k-mesh, which is shifted off Γ, lacks the crystal's symmetry. For 107 bulk crystals with that warning, the HSE06 gaps were within 0.1 eV of VASP's. Its effect on the slabs is untested.", "warnings": ["GeSb₂Te₄ is a small ordered cell, which stands for a crystal whose mixed atoms are usually disordered. Its gap and band edges may differ from a random one's by a few tenths of an eV.", "Nothing tests how far the two crystals would react in time, or whether this interface could be grown. Other faces, endings or oxygen contents can give very different values."], "caution": "Some of these results are doubtful; see the notes after them.", "substrate": {"formula": "GeSb2Te4", "space_group": "R-3m", "lattice_lengths_A": [4.26, 4.26, 41.25], "face": "(0001)", "cells_in_the_ending": 1, "outer_planes_before_relaxing": "Te, Sb at 1.7 Å", "on_the_relaxed_bare_face": "each element's outermost atom lies at a depth of 0.0 Å for Te, 1.7 Å for Sb and 5.4 Å for Ge", "hse06_gap_eV": 0.12, "r2scan_rvv10_gap_without_spin_orbit_coupling_eV": 0.31, "spin_orbit_coupling_included": true, "bare_ionisation_energy_eV": 4.61, "bare_electron_affinity_eV": 4.48}, "film": {"formula": "MgB4", "space_group": "Pnma", "lattice_lengths_A": [5.467, 4.377, 7.393], "face": "(100)", "cells_in_the_ending": 1, "outer_planes_before_relaxing": "MgB, B₂ at 0.5 Å, B at 1.0 Å, B at 1.3 Å", "on_the_relaxed_bare_face": "each element's outermost atom lies at a depth of 0.0 Å for B and 0.1 Å for Mg", "note": "The lattice lengths are the unstrained crystal's, and the bare levels the strained film's.", "hse06_gap_eV": 0.66, "r2scan_rvv10_gap_without_spin_orbit_coupling_eV": 0.44, "spin_orbit_coupling_included": false, "bare_ionisation_energy_eV": null, "bare_electron_affinity_eV": null}, "fit": "1 cell of MgB₄(100) on 2 of GeSb₂Te₄(0001), with [010] along [1-210], in 31.4 Å² and 108 atoms; the film is strained by −0.2% and −2.7% in the plane and +0.4% along its normal", "values": {"valence_offset_eV": null, "conduction_offset_eV": null, "work_of_separation_J_per_m2": 0.49, "shortest_distance_across_A": 2.58, "interface_dipole_eV": null, "alignment": null}, "standard_errors": {"valence_offset_eV": null, "conduction_offset_eV": null, "interface_dipole_eV": null}, "definitions": {"valence_offset_eV": "The film's valence edge less the substrate's.", "conduction_offset_eV": "The film's conduction edge less the substrate's.", "work_of_separation_J_per_m2": "The energy to part the interface into two relaxed slabs, with the film still strained.", "shortest_distance_across_A": "The shortest distance between an atom of the substrate and one of the film.", "interface_dipole_eV": "How far joining raises the film's levels against the substrate's, from where a common vacuum level puts them.", "standard_errors": "Rough allowances for tied endings, a field in a slab, charge in r²SCAN's bands or a semimetal's gap on the k-mesh. They aren't statistical, and leave out the method's own error."}, "search": ["the learned potential PET-MAD, with D3's dispersion, relaxed 32 placings, and has a work of separation of 0.63 J/m² for this one", "GeSb₂Te₄ ends, before relaxing and in one cell of its face, in Te, Sb at 1.7 Å", "MgB₄ ends, before relaxing and in one cell of its face, in MgB, B₂ at 0.5 Å, B at 1.0 Å, B at 1.3 Å"], "other_endings": [], "bonding": "shortest distance across 2.58 Å (B–Te, the film's atom first); contacts within 1.17 times their covalent radii and 0.7 Å of both atoms' shortest: B–Te 3.2 per nm² at 2.58 Å, Mg–Te 6.4 per nm² at 3.13–3.14 Å", "structure": {"cell_A": [[4.26, 0.0, 0.0], [0.0, 7.378, 0.0], [0.0, 0.0, 61.44]], "symbols": "Te Sb Te Ge Te Sb Te Te Sb Te Ge Te Sb Te Te Sb Te Ge Te Sb Te Te Sb Te Ge Te Sb Te Mg B B B B B B B B Mg Mg B B B B B B B B Mg Mg B B B B B B B B Mg Mg B B B B B B B B Mg Mg B B B B B B B B Mg Mg B B B B B B B B Mg Mg B B B B B B B B Mg Mg B B B B B B B B Mg", "substrate_atoms": 28, "positions_from_the_learned_potential_A": [[0.0, 2.46, 6.97], [2.14, 1.23, 8.66], [0.0, 0.0, 10.67], [-0.0, 2.46, 12.33], [2.13, 1.23, 14.02], [2.13, 3.69, 16.03], [-0.0, 2.46, 17.73], [2.13, 1.23, 20.68], [0.0, 0.0, 22.38], [0.0, 2.46, 24.39], [2.13, 1.23, 26.08], [2.13, 3.65, 27.84], [4.25, 2.53, 29.71], [2.13, 1.15, 31.57], [2.13, 6.15, 6.97], [0.01, 4.92, 8.66], [2.13, 3.69, 10.67], [2.13, 6.15, 12.33], [4.26, 4.92, 14.02], [4.26, 7.38, 16.03], [2.13, 6.15, 17.73], [4.26, 4.92, 20.68], [2.13, 3.69, 22.38], [2.13, 6.15, 24.39], [4.26, 4.92, 26.08], [4.26, 0.03, 27.77], [2.13, 6.24, 29.79], [4.26, 4.97, 31.46], [2.12, 6.52, 54.47], [2.11, 2.97, 54.47], [1.3, 4.37, 54.45], [2.93, 4.36, 54.45], [2.12, 1.38, 53.97], [4.24, 5.2, 53.95], [0.8, 0.69, 53.19], [3.43, 0.69, 53.19], [4.25, 6.52, 52.88], [4.25, 2.85, 53.18], [2.12, 4.81, 52.16], [2.12, 1.25, 52.13], [1.3, 7.07, 51.8], [2.94, 7.07, 51.8], [2.12, 2.69, 51.26], [4.25, 6.38, 51.02], [0.8, 3.39, 50.52], [3.43, 3.39, 50.53], [4.25, 4.95, 50.05], [4.25, 1.18, 50.03], [2.11, 6.52, 49.52], [2.12, 2.74, 49.5], [1.3, 4.3, 49.04], [2.94, 4.3, 49.04], [2.12, 1.28, 48.57], [4.25, 4.97, 48.24], [0.8, 0.61, 47.77], [3.43, 0.61, 47.76], [4.25, 6.43, 47.31], [4.25, 2.83, 47.28], [2.12, 4.87, 46.78], [2.12, 1.26, 46.75], [1.3, 7.09, 46.29], [2.94, 7.08, 46.29], [2.12, 2.72, 45.83], [4.25, 6.41, 45.49], [0.81, 3.4, 45.03], [3.43, 3.4, 45.03], [4.25, 4.95, 44.57], [4.25, 1.18, 44.54], [2.11, 6.52, 44.03], [2.12, 2.74, 44.01], [1.3, 4.3, 43.55], [2.94, 4.3, 43.55], [2.12, 1.28, 43.08], [4.25, 4.97, 42.75], [0.8, 0.61, 42.28], [3.43, 0.61, 42.28], [4.25, 6.43, 41.82], [4.25, 2.83, 41.79], [2.12, 4.87, 41.3], [2.12, 1.26, 41.26], [1.3, 7.09, 40.81], [2.94, 7.08, 40.81], [2.12, 2.72, 40.34], [4.25, 6.41, 40.0], [0.81, 3.4, 39.54], [3.43, 3.4, 39.54], [4.25, 4.95, 39.08], [4.25, 1.18, 39.05], [2.12, 6.5, 38.45], [2.12, 2.77, 38.49], [1.3, 4.31, 38.04], [2.94, 4.31, 38.04], [2.12, 1.32, 37.55], [4.25, 5.0, 37.28], [0.81, 0.62, 36.77], [3.43, 0.62, 36.78], [4.25, 6.45, 36.39], [4.25, 2.83, 36.42], [2.12, 4.92, 35.37], [2.12, 1.22, 35.71], [1.3, 7.07, 35.32], [2.94, 7.07, 35.32], [2.12, 2.62, 34.72], [4.25, 6.36, 34.55], [0.77, 3.37, 34.23], [3.47, 3.37, 34.23], [4.25, 4.82, 33.83], [4.25, 1.17, 33.67]], "relaxed_positions_A": [[0.0, 2.46, 6.97], [2.14, 1.23, 8.66], [0.0, 0.0, 10.67], [0.0, 2.46, 12.33], [2.13, 1.23, 14.02], [2.13, 3.69, 16.03], [0.0, 2.46, 17.73], [2.13, 1.23, 20.68], [0.0, 0.0, 22.38], [0.0, 2.46, 24.39], [2.13, 1.23, 26.08], [2.13, 3.67, 27.79], [4.26, 2.56, 29.71], [2.13, 1.19, 31.53], [2.13, 6.15, 6.97], [0.01, 4.92, 8.66], [2.13, 3.69, 10.67], [2.13, 6.15, 12.33], [4.26, 4.92, 14.02], [4.26, 7.38, 16.03], [2.13, 6.15, 17.73], [4.26, 4.92, 20.68], [2.13, 3.69, 22.38], [2.13, 6.15, 24.39], [4.26, 4.92, 26.08], [4.26, 0.02, 27.75], [2.13, 6.23, 29.78], [4.26, 4.97, 31.48], [2.12, 6.52, 54.59], [2.11, 2.97, 54.59], [1.31, 4.37, 54.56], [2.93, 4.36, 54.56], [2.12, 1.38, 54.09], [4.25, 5.2, 54.06], [0.8, 0.69, 53.31], [3.44, 0.69, 53.31], [4.25, 6.52, 52.99], [4.25, 2.85, 53.29], [2.13, 4.81, 52.28], [2.12, 1.25, 52.25], [1.3, 7.07, 51.91], [2.94, 7.07, 51.91], [2.12, 2.69, 51.38], [4.25, 6.38, 51.13], [0.81, 3.39, 50.64], [3.44, 3.39, 50.64], [4.25, 4.95, 50.17], [4.25, 1.18, 50.14], [2.12, 6.52, 49.64], [2.12, 2.75, 49.61], [1.3, 4.3, 49.15], [2.94, 4.3, 49.15], [2.12, 1.28, 48.68], [4.25, 4.97, 48.35], [0.81, 0.61, 47.88], [3.43, 0.61, 47.88], [4.25, 6.43, 47.42], [4.25, 2.83, 47.39], [2.12, 4.87, 46.9], [2.12, 1.26, 46.86], [1.3, 7.09, 46.41], [2.94, 7.08, 46.41], [2.12, 2.72, 45.94], [4.25, 6.41, 45.61], [0.81, 3.4, 45.14], [3.43, 3.4, 45.14], [4.25, 4.95, 44.68], [4.25, 1.18, 44.65], [2.12, 6.52, 44.15], [2.12, 2.75, 44.12], [1.3, 4.3, 43.66], [2.94, 4.3, 43.66], [2.12, 1.28, 43.19], [4.25, 4.97, 42.86], [0.81, 0.61, 42.39], [3.43, 0.61, 42.39], [4.25, 6.43, 41.94], [4.25, 2.83, 41.91], [2.12, 4.87, 41.41], [2.12, 1.26, 41.38], [1.3, 7.09, 40.92], [2.94, 7.08, 40.92], [2.12, 2.72, 40.45], [4.25, 6.41, 40.12], [0.81, 3.4, 39.65], [3.43, 3.4, 39.65], [4.25, 4.95, 39.19], [4.25, 1.18, 39.17], [2.12, 6.48, 38.6], [2.12, 2.76, 38.64], [1.31, 4.31, 38.18], [2.94, 4.31, 38.18], [2.12, 1.3, 37.71], [4.25, 4.98, 37.39], [0.81, 0.61, 36.92], [3.43, 0.61, 36.92], [4.25, 6.45, 36.5], [4.25, 2.82, 36.52], [2.12, 4.93, 35.69], [2.12, 1.19, 35.89], [1.31, 7.05, 35.48], [2.94, 7.05, 35.47], [2.12, 2.55, 34.89], [4.25, 6.4, 34.67], [0.92, 3.46, 34.24], [3.32, 3.46, 34.24], [4.25, 4.8, 34.05], [4.25, 1.17, 33.83]], "largest_force_eV_per_A": 0.061}, "notes_on_the_results": {"warnings": ["Spin–orbit coupling may close or invert GeSb₂Te₄'s gap, so its edges may be out by a few tenths of an eV.", "The slab of MgB₄ carries a field. The values are less sure for that.", "Alone, the slab of MgB₄ has states deep in its gap, as a face that isn't fully reconstructed does. Its bare levels, the dipole and the work may therefore be far from a real surface's, and so may the line-up where the crystals hardly bond.", "Alone, the slab of MgB₄ has rearranged, moving an atom of Mg by 1.4 Å. Its bare levels are that slab's, and the work is measured against it.", "The comparison with measurements had no search of the whole zone, and took every spin–orbit shift from r²SCAN, so it doesn't test how the edges of GeSb₂Te₄ are found here."], "why_null": "Values of bare_ionisation_energy_eV, bare_electron_affinity_eV, valence_offset_eV, conduction_offset_eV, interface_dipole_eV and alignment that aren't known to be sound are left out."}, "run_times": ["structure search with the learned potential PET-MAD and D3 (108 atoms): 232 s on 16 vCPUs (Intel Xeon).", "r²SCAN+rVV10 potentials and edges of a bulk crystal in our DFT code, 2 runs (7 to 20 atoms): 4 to 18 s each on 16 vCPUs (AMD EPYC, Intel Xeon).", "HSE06 band edges of a bulk crystal in our DFT code, 2 runs (7 to 20 atoms): 6 to 31 s each on 16 vCPUs (AMD EPYC).", "r²SCAN+rVV10 relaxation of a slab in our DFT code, 3 runs (28 to 108 atoms): 46 to 593 s each on 16 vCPUs (AMD EPYC, Intel Xeon).", "r²SCAN+rVV10 single point of a slab in our DFT code, 3 runs (28 to 108 atoms): 21 to 183 s each on 16 vCPUs (AMD EPYC, Intel Xeon).", "HSE06 band edges of GeSb₂Te₄, at listed points and over the zone, in our DFT code (7 atoms): 35 s on 16 vCPUs (Intel Xeon).", "HSE06 band edges of GeSb₂Te₄ over the zone, without and with spin–orbit coupling, each started from r²SCAN, in our DFT code (7 atoms): 131 s on 16 vCPUs (Intel Xeon).", "HSE06 band edges of MgB₄, at listed points and over the zone, in our DFT code (20 atoms): 13 s on 16 vCPUs (AMD EPYC)."]}